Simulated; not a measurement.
{"series": "Pairs of N on a site of O with a defect on a site of Ga in crystalline InGaZnO4 with Ga and Zn ordered, at the charge 0", "what_changes": "the partner", "about": "These values are gathered from the members' own records, and the series may have further members that aren't given here. A pair of members is compared in the methods that have both. The methods disagree on it if two put it in opposite orders, each by more than any stated margin, and it's otherwise too close to tell if one is within that margin. Signs are counted likewise. A percentage is null where the mean size is within the margin. Agreement between methods doesn't show that they're right.", "quantities": [{"quantity": "the relaxation volume, in Å³", "methods_and_checks": ["Plane-wave PAW DFT, from supercells' stresses, with each method on its own lattice. Against measurements, and as a share of their mean size, HSE06 missed the volumes of 12 dopants in Si, Ge, GaAs and diamond by 20% on average, the pressure shifts of 16 levels in Si, Ge, GaAs and InP by 19%, and the traceless dipoles of 6 defects in Si and diamond by 26%, with every clear sign right. Most of those levels' shifts are largely the band's own. No other host was checked, and so no oxide or nitride."], "members": [{"member": "Al on a site of Ga", "note": "In the search this pair lay above its separated parts at every Fermi level, so it isn't bound, and would last only while they can't move.", "HSE06": -1.2, "DD-r²SCAN": -0.8, "r²SCAN": -1.4}, {"member": "Si on a site of Ga", "HSE06": -2.5, "DD-r²SCAN": -2.5, "r²SCAN": -2.9}, {"member": "Sn on a site of Ga", "HSE06": 9.5, "DD-r²SCAN": 9.2, "r²SCAN": 9.3}], "agreement": {"margin": 0.7, "all methods": {"on_each_member's_sign": {"agree": 3, "disagree": 0}, "on_each_pair's_order": {"agree": 3, "disagree": 0}}, "DD-r²SCAN against HSE06": {"on_each_member's_sign": {"agree": 3, "disagree": 0}, "on_each_pair's_order": {"agree": 3, "disagree": 0}, "mean_difference": 0.0333, "mean_absolute_difference_as_percent_of_the_mean_size": 5.3, "mean_absolute_difference_in_changes_between_members_as_percent_of_their_mean_size": 5.8}, "r²SCAN against HSE06": {"on_each_member's_sign": {"agree": 3, "disagree": 0}, "on_each_pair's_order": {"agree": 3, "disagree": 0}, "mean_difference": -0.267, "mean_absolute_difference_as_percent_of_the_mean_size": 6.1, "mean_absolute_difference_in_changes_between_members_as_percent_of_their_mean_size": 1.7}}}]}